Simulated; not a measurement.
{"material": "Pnma Sr₂Ge(100) on P2₁/c La₂SiO₅(10-1)", "family": "junctions of semiconductors and insulators", "design": {"substrate": "La2SiO5", "film": "Sr2Ge", "fit": 1}, "method": "One abrupt interface between two stoichiometric slabs in vacuum, at 0 K, with the film strained to the substrate. Indices are on the axes of each space group's standard setting. Each crystal was relaxed beforehand in r²SCAN+rVV10 in VASP. The learned potential PET-MAD ranked its faces and endings, and with D3 chose the arrangement, and but for magnetic metals and some other magnets set the film's thinning and inner displacements and each slab's far face, which DFT holds as they are. r²SCAN+rVV10 in our DFT code (PAW, 480 eV, dipole correction) relaxed up to 6 Å on each side of the interface, and the same atoms of each slab alone, for up to three pairs of endings. The values are those of the pair with the highest work of separation less the cost of its two cuts, which is the potential's less what the bare slabs gain in DFT. Band edges are those of the unstrained bulk crystals in HSE06, plus any spin–orbit shift from r²SCAN in VASP, lined up by the atoms' potentials in each slab's middle, and followed to the interface along any field there.", "check_against_measurements": {"summary": "The valence offsets were compared with published measurements on 103 pairs, whatever face was measured, and the conduction offsets on 40, many of them derived from measured gaps. They were 0.91 and 0.93 eV off (root mean square). Half of the valence offsets were within 0.38 eV, but 19 missed by over 1 eV, and the worst by 3.9 eV. Sorted afterwards, those with a face that is said to be made neutral by a partly filled plane, or with a warning of a field, did no better than predicting no change, and those with a gap of over 6 eV were about 1.2 eV off. The work and the dipole are unchecked. About a fifth of the library was added after this comparison: most of its magnets, ordered alloys and semimetals, every crystal of over 24 atoms, and those with Pr, Nd or a noble gas.", "properties": {"valence offset": {"bar": "missed, with a mean error in a change of 0.92 eV, against a bar of 0.35 and 1.76 for predicting no change", "least_change_taken_as_resolved": "0.95 eV"}, "conduction offset": {"bar": "missed, with a mean error in a change of 0.70 eV, against a bar of 0.35 and 1.42 for predicting no change", "least_change_taken_as_resolved": "0.95 eV"}}}, "warnings": ["Only those faces of La₂SiO₅ that have small cells were tried, so it may have one of lower energy.", "Nothing tests how far the two crystals would react in time, or whether this interface could be grown. Other faces, endings or oxygen contents can give very different values."], "substrate": {"formula": "La2SiO5", "space_group": "P2_1/c", "lattice_lengths_A": [9.279, 7.502, 7.012], "face": "(10-1)", "cells_in_the_ending": 1, "outer_planes_before_relaxing": "O₂, O₃ at 0.4 Å, La₂Si at 1.0 Å, La₂Si at 1.3 Å", "on_the_relaxed_bare_face": "each element's outermost atom lies at a depth of 0.0 Å for O, 0.9 Å for La and 1.0 Å for Si", "hse06_gap_eV": 6.24, "r2scan_rvv10_gap_without_spin_orbit_coupling_eV": 5.07, "spin_orbit_coupling_included": true, "bare_ionisation_energy_eV": 6.96, "bare_electron_affinity_eV": 0.72}, "film": {"formula": "Sr2Ge", "space_group": "Pnma", "lattice_lengths_A": [8.11, 5.14, 9.569], "face": "(100)", "cells_in_the_ending": 1, "outer_planes_before_relaxing": "Sr, Sr at 1.1 Å, Ge₂ at 1.9 Å, Sr at 2.7 Å", "on_the_relaxed_bare_face": "each element's outermost atom lies at a depth of 0.0 Å for Sr and 1.3 Å for Ge", "note": "The lattice lengths are the unstrained crystal's, and the bare levels the strained film's.", "hse06_gap_eV": 0.78, "r2scan_rvv10_gap_without_spin_orbit_coupling_eV": 0.64, "spin_orbit_coupling_included": true, "bare_ionisation_energy_eV": 2.34, "bare_electron_affinity_eV": 1.55}, "fit": "3 cells of Sr₂Ge(100) on 2 of La₂SiO₅(10-1), with [001] along [101], in 145.3 Å² and 300 atoms; the film is strained by +1.2% and −2.7% in the plane and +0.5% along its normal", "values": {"valence_offset_eV": 4.28, "conduction_offset_eV": -1.18, "work_of_separation_J_per_m2": 0.84, "shortest_distance_across_A": 2.4, "interface_dipole_eV": -0.34, "alignment": "straddling (type I), with the lower conduction edge in Sr₂Ge and the higher valence edge in Sr₂Ge"}, "standard_errors": {}, "definitions": {"valence_offset_eV": "The film's valence edge less the substrate's.", "conduction_offset_eV": "The film's conduction edge less the substrate's.", "work_of_separation_J_per_m2": "The energy to part the interface into two relaxed slabs, with the film still strained.", "shortest_distance_across_A": "The shortest distance between an atom of the substrate and one of the film.", "interface_dipole_eV": "How far joining raises the film's levels against the substrate's, from where a common vacuum level puts them."}, "search": ["the learned potential PET-MAD, with D3's dispersion, relaxed 32 placings, and has a work of separation of 0.91 J/m² for this one", "La₂SiO₅ ends, before relaxing and in one cell of its face, in O₂, O₃ at 0.4 Å, La₂Si at 1.0 Å, La₂Si at 1.3 Å", "Sr₂Ge ends, before relaxing and in one cell of its face, in Sr, Sr at 1.1 Å, Ge₂ at 1.9 Å, Sr at 2.7 Å"], "other_endings": [], "bonding": "shortest distance across 2.40 Å (Sr–O, the film's atom first); contacts within 1.17 times their covalent radii and 0.7 Å of both atoms' shortest: Sr–O 6.9 per nm² at 2.40–2.95 Å, Sr–Si 2.1 per nm² at 3.05–3.35 Å, Ge–La 0.7 per nm² at 3.51 Å, Sr–La 0.7 per nm² at 4.24 Å", "structure": {"cell_A": [[0.0, 9.682, 0.0], [-15.003, 0.0, 0.0], [0.0, 0.0, 56.0]], "symbols": "O O O O O La La Si Si La La O O O O O O O O O O La La Si Si La La O O O O O O O O O O La La Si Si La La O O O O O O O O O O La La Si Si La La O O O O O O O O O O La La Si Si La La O O O O O O O O O O La La Si Si La La O O O O O O O O O O La La Si Si La La O O O O O O O O O O La La Si Si La La O O O O O O O O O O La La Si Si La La O O O O O O O O O O La La Si Si La La O O O O O O O O O O La La Si Si La La O O O O O O O O O O La La Si Si La La O O O O O Sr Sr Ge Ge Sr Sr Sr Sr Ge Ge Sr Sr Sr Sr Ge Ge Sr Sr Sr Sr Ge Ge Sr Sr Sr Sr Ge Ge Sr Sr Sr Sr Ge Ge Sr Sr Sr Sr Ge Ge Sr Sr Sr Sr Ge Ge Sr Sr Sr Sr Ge Ge Sr Sr Sr Sr Ge Ge Sr Sr Sr Sr Ge Ge Sr Sr Sr Sr Ge Ge Sr Sr Sr Sr Ge Ge Sr Sr Sr Sr Ge Ge Sr Sr Sr Sr Ge Ge Sr Sr Sr Sr Ge Ge Sr Sr Sr Sr Ge Ge Sr Sr Sr Sr Ge Ge Sr Sr", "substrate_atoms": 192, "positions_from_the_learned_potential_A": [[-6.87, 5.78, 6.55], [-3.57, 2.33, 6.82], [-4.74, 9.48, 6.98], [-1.84, 4.46, 7.1], [-0.92, 9.47, 7.2], [-4.8, 4.43, 7.39], [-6.59, 8.07, 7.47], [-0.51, 5.23, 7.59], [-4.39, 1.22, 7.68], [-2.77, 8.19, 7.88], [-1.31, 2.09, 7.87], [-4.62, 6.65, 8.17], [-5.67, 2.0, 8.28], [-0.93, 6.59, 8.44], [-7.15, 4.16, 8.5], [-3.24, 0.77, 8.8], [-4.28, 4.27, 9.67], [-0.32, 0.87, 9.97], [-6.51, 8.15, 9.97], [-1.89, 2.99, 10.14], [-2.8, 7.98, 10.23], [-6.4, 2.95, 10.48], [-4.69, 6.58, 10.61], [-3.17, 3.73, 10.76], [-6.94, 9.49, 10.83], [-0.93, 6.62, 10.97], [-2.6, 0.58, 11.1], [-6.53, 5.25, 11.38], [-5.66, 0.55, 11.47], [-2.76, 5.08, 11.59], [-4.03, 2.67, 11.66], [-0.53, 8.92, 11.92], [-6.97, 2.81, 12.86], [-3.47, 9.06, 13.12], [-4.74, 6.65, 13.19], [-1.86, 1.49, 13.32], [-0.95, 6.49, 13.41], [-4.91, 1.5, 13.69], [-6.57, 5.1, 13.81], [-0.58, 2.26, 13.94], [-4.34, 8.0, 14.03], [-2.82, 5.16, 14.16], [-1.15, 8.77, 14.27], [-4.7, 3.77, 14.56], [-5.61, 8.77, 14.64], [-0.99, 3.61, 14.78], [-7.22, 1.21, 14.85], [-3.22, 7.45, 15.11], [-4.28, 1.35, 16.05], [-0.28, 7.59, 16.3], [-6.51, 5.19, 16.37], [-1.89, 0.03, 16.51], [-2.8, 5.03, 16.59], [-6.35, 0.03, 16.88], [-4.69, 3.64, 16.99], [-3.17, 0.79, 17.13], [-6.92, 6.54, 17.21], [-0.94, 3.7, 17.35], [-2.6, 7.3, 17.46], [-6.55, 2.31, 17.75], [-5.65, 7.31, 17.83], [-2.76, 2.14, 17.96], [-4.03, 9.42, 18.03], [-0.53, 5.98, 18.29], [-6.97, 9.56, 19.23], [-3.4, 6.04, 19.47], [-4.71, 3.68, 19.66], [-1.85, 8.23, 19.7], [-0.96, 3.52, 19.78], [-4.9, 8.23, 20.02], [-6.57, 2.17, 20.19], [-0.58, 9.0, 20.31], [-4.25, 5.04, 20.43], [-2.78, 2.16, 20.59], [-1.11, 5.78, 20.53], [-4.72, 0.85, 21.07], [-5.46, 5.88, 21.04], [-1.01, 0.63, 21.18], [-7.19, 7.9, 21.21], [-3.13, 4.5, 21.53], [-4.19, 8.07, 22.33], [-0.16, 4.53, 22.58], [-6.62, 2.2, 22.91], [-1.7, 6.76, 22.75], [-2.76, 2.12, 23.18], [-6.13, 6.71, 23.24], [-4.71, 0.66, 23.41], [-3.0, 7.53, 23.3], [-6.96, 3.66, 23.6], [-0.9, 0.78, 24.21], [-2.31, 4.38, 23.78], [-6.67, 8.91, 24.11], [-5.62, 4.25, 24.26], [-2.68, 8.85, 24.19], [-3.79, 6.42, 24.22], [-0.38, 3.13, 24.7], [-14.37, 5.78, 6.55], [-11.07, 2.33, 6.82], [-12.24, 9.48, 6.98], [-9.34, 4.46, 7.1], [-8.43, 9.47, 7.2], [-12.3, 4.43, 7.39], [-14.09, 8.07, 7.47], [-8.02, 5.23, 7.59], [-11.9, 1.22, 7.68], [-10.27, 8.19, 7.88], [-8.81, 2.09, 7.87], [-12.12, 6.65, 8.17], [-13.17, 2.0, 8.28], [-8.43, 6.59, 8.44], [-14.65, 4.16, 8.5], [-10.74, 0.77, 8.8], [-11.78, 4.27, 9.67], [-7.82, 0.87, 9.97], [-14.01, 8.15, 9.97], [-9.39, 2.99, 10.14], [-10.3, 7.98, 10.23], [-13.9, 2.95, 10.48], [-12.2, 6.58, 10.61], [-10.67, 3.73, 10.76], [-14.44, 9.49, 10.83], [-8.43, 6.62, 10.97], [-10.1, 0.58, 11.1], [-14.04, 5.25, 11.38], [-13.16, 0.55, 11.47], [-10.26, 5.08, 11.59], [-11.53, 2.67, 11.66], [-8.03, 8.92, 11.92], [-14.47, 2.81, 12.86], [-10.97, 9.06, 13.12], [-12.25, 6.65, 13.19], [-9.36, 1.49, 13.32], [-8.45, 6.49, 13.41], [-12.41, 1.5, 13.69], [-14.07, 5.1, 13.81], [-8.09, 2.26, 13.94], [-11.84, 8.0, 14.03], [-10.32, 5.16, 14.16], [-8.66, 8.77, 14.27], [-12.2, 3.77, 14.56], [-13.11, 8.77, 14.64], [-8.5, 3.61, 14.78], [-14.72, 1.21, 14.85], [-10.72, 7.45, 15.11], [-11.78, 1.35, 16.05], [-7.78, 7.59, 16.3], [-14.01, 5.19, 16.37], [-9.4, 0.03, 16.51], [-10.3, 5.03, 16.59], [-13.85, 0.03, 16.88], [-12.19, 3.64, 16.99], [-10.67, 0.79, 17.13], [-14.42, 6.54, 17.21], [-8.44, 3.7, 17.35], [-10.1, 7.3, 17.46], [-14.05, 2.31, 17.75], [-13.15, 7.31, 17.83], [-10.26, 2.14, 17.96], [-11.53, 9.42, 18.03], [-8.03, 5.98, 18.29], [-14.47, 9.56, 19.23], [-10.95, 6.08, 19.5], [-12.21, 3.68, 19.6], [-9.35, 8.26, 19.75], [-8.46, 3.56, 19.82], [-12.37, 8.26, 20.01], [-14.07, 2.13, 20.15], [-8.06, 9.0, 20.36], [-11.81, 5.04, 20.4], [-10.29, 2.19, 20.56], [-8.65, 5.82, 20.67], [-12.19, 0.85, 20.97], [-13.1, 5.8, 20.99], [-8.45, 0.66, 21.23], [-14.67, 7.92, 21.12], [-10.72, 4.51, 21.52], [-11.68, 8.14, 22.28], [-7.54, 4.74, 22.54], [-14.14, 2.02, 22.74], [-9.48, 6.61, 23.17], [-10.39, 2.11, 23.1], [-13.96, 6.76, 23.04], [-12.23, 0.65, 23.34], [-10.75, 7.55, 23.49], [-14.34, 3.45, 23.48], [-8.47, 0.91, 23.96], [-10.5, 4.39, 23.87], [-14.11, 8.88, 24.01], [-12.94, 4.03, 24.04], [-10.26, 8.88, 24.31], [-11.84, 6.61, 24.27], [-8.23, 3.36, 24.61], [-1.03, 1.98, 49.45], [-1.04, 5.93, 49.0], [-3.54, 3.83, 48.22], [-1.03, 8.74, 47.75], [-3.53, 0.69, 47.08], [-3.53, 6.66, 46.11], [-1.03, 3.27, 45.74], [-1.04, 9.08, 44.58], [-3.54, 1.17, 43.86], [-1.04, 6.01, 43.81], [-3.54, 4.24, 43.03], [-3.54, 8.14, 41.95], [-1.04, 1.84, 41.64], [-1.04, 5.74, 40.56], [-3.54, 3.96, 39.79], [-1.04, 8.8, 39.73], [-3.54, 0.89, 38.96], [-3.54, 6.68, 37.88], [-1.04, 3.3, 37.57], [-1.04, 9.08, 36.49], [-3.54, 1.17, 35.71], [-1.04, 6.01, 35.66], [-3.54, 4.24, 34.88], [-3.54, 8.14, 33.8], [-1.04, 1.84, 33.49], [-1.04, 5.74, 32.41], [-3.54, 3.96, 31.64], [-1.04, 8.8, 31.58], [-3.51, 0.86, 30.77], [-3.59, 6.69, 29.79], [-1.32, 3.36, 29.1], [-0.99, 9.14, 28.35], [-3.44, 1.21, 27.4], [-0.99, 6.02, 27.21], [-4.46, 4.01, 26.38], [-3.48, 7.72, 26.28], [-6.04, 1.98, 49.45], [-6.04, 5.93, 49.0], [-8.54, 3.83, 48.22], [-6.03, 8.74, 47.75], [-8.53, 0.69, 47.08], [-8.53, 6.66, 46.11], [-6.03, 3.27, 45.74], [-6.04, 9.08, 44.58], [-8.54, 1.17, 43.86], [-6.04, 6.01, 43.81], [-8.54, 4.24, 43.03], [-8.54, 8.14, 41.95], [-6.04, 1.84, 41.64], [-6.04, 5.74, 40.56], [-8.54, 3.96, 39.79], [-6.04, 8.8, 39.73], [-8.54, 0.89, 38.96], [-8.54, 6.68, 37.88], [-6.04, 3.3, 37.57], [-6.04, 9.08, 36.49], [-8.54, 1.17, 35.71], [-6.04, 6.01, 35.66], [-8.54, 4.24, 34.88], [-8.54, 8.14, 33.8], [-6.04, 1.84, 33.49], [-6.04, 5.74, 32.41], [-8.54, 3.96, 31.64], [-6.04, 8.8, 31.58], [-8.54, 0.88, 30.77], [-8.54, 6.71, 29.77], [-5.97, 3.38, 29.65], [-6.02, 9.33, 28.26], [-8.59, 0.97, 27.54], [-6.12, 6.15, 27.7], [-8.37, 3.94, 26.97], [-8.55, 7.74, 25.97], [-11.04, 1.98, 49.45], [-11.04, 5.93, 49.0], [-13.54, 3.83, 48.22], [-11.03, 8.74, 47.75], [-13.54, 0.69, 47.08], [-13.54, 6.66, 46.11], [-11.04, 3.27, 45.74], [-11.04, 9.08, 44.58], [-13.54, 1.17, 43.86], [-11.04, 6.01, 43.81], [-13.54, 4.24, 43.03], [-13.54, 8.14, 41.95], [-11.04, 1.84, 41.64], [-11.04, 5.74, 40.56], [-13.54, 3.96, 39.79], [-11.04, 8.8, 39.73], [-13.54, 0.89, 38.96], [-13.54, 6.68, 37.88], [-11.04, 3.3, 37.57], [-11.04, 9.08, 36.49], [-13.54, 1.17, 35.71], [-11.04, 6.01, 35.66], [-13.54, 4.24, 34.88], [-13.54, 8.14, 33.8], [-11.04, 1.84, 33.49], [-11.04, 5.74, 32.41], [-13.54, 3.96, 31.64], [-11.04, 8.8, 31.58], [-13.58, 0.9, 30.73], [-13.54, 6.53, 29.66], [-11.09, 3.27, 29.39], [-11.03, 9.11, 28.42], [-13.5, 0.96, 27.45], [-10.91, 5.85, 27.56], [-13.66, 3.89, 26.49], [-13.25, 7.79, 26.1]], "relaxed_positions_A": [[-6.87, 5.78, 6.55], [-3.57, 2.33, 6.82], [-4.74, 9.48, 6.98], [-1.84, 4.46, 7.1], [-0.92, 9.47, 7.2], [-4.8, 4.43, 7.39], [-6.59, 8.07, 7.47], [-0.51, 5.23, 7.59], [-4.39, 1.22, 7.68], [-2.77, 8.19, 7.88], [-1.31, 2.09, 7.87], [-4.62, 6.65, 8.17], [-5.67, 2.0, 8.28], [-0.93, 6.59, 8.44], [-7.15, 4.16, 8.5], [-3.24, 0.77, 8.8], [-4.28, 4.27, 9.67], [-0.32, 0.87, 9.97], [-6.51, 8.15, 9.97], [-1.89, 2.99, 10.14], [-2.8, 7.98, 10.23], [-6.4, 2.95, 10.48], [-4.69, 6.58, 10.61], [-3.17, 3.73, 10.76], [-6.94, 9.49, 10.83], [-0.93, 6.62, 10.97], [-2.6, 0.58, 11.1], [-6.53, 5.25, 11.38], [-5.66, 0.55, 11.47], [-2.76, 5.08, 11.59], [-4.03, 2.67, 11.66], [-0.53, 8.92, 11.92], [-6.97, 2.81, 12.86], [-3.47, 9.06, 13.12], [-4.74, 6.65, 13.19], [-1.86, 1.49, 13.32], [-0.95, 6.49, 13.41], [-4.91, 1.5, 13.69], [-6.57, 5.1, 13.81], [-0.58, 2.26, 13.94], [-4.34, 8.0, 14.03], [-2.82, 5.16, 14.16], [-1.15, 8.77, 14.27], [-4.7, 3.77, 14.56], [-5.61, 8.77, 14.64], [-0.99, 3.61, 14.78], [-7.22, 1.21, 14.85], [-3.22, 7.45, 15.11], [-4.28, 1.35, 16.05], [-0.28, 7.59, 16.3], [-6.51, 5.19, 16.37], [-1.89, 0.03, 16.51], [-2.8, 5.03, 16.59], [-6.35, 0.03, 16.88], [-4.69, 3.64, 16.99], [-3.17, 0.79, 17.13], [-6.92, 6.54, 17.21], [-0.94, 3.7, 17.35], [-2.6, 7.3, 17.46], [-6.55, 2.31, 17.75], [-5.65, 7.31, 17.83], [-2.76, 2.14, 17.96], [-4.03, 9.42, 18.03], [-0.53, 5.98, 18.29], [-6.97, 9.56, 19.23], [-3.41, 6.05, 19.44], [-4.74, 3.7, 19.64], [-1.86, 8.21, 19.68], [-0.96, 3.53, 19.76], [-4.92, 8.24, 20.04], [-6.59, 2.17, 20.23], [-0.6, 9.01, 20.29], [-4.27, 5.06, 20.41], [-2.79, 2.19, 20.64], [-1.13, 5.8, 20.55], [-4.73, 0.86, 21.06], [-5.47, 5.92, 21.01], [-1.03, 0.66, 21.12], [-7.22, 7.9, 21.2], [-3.16, 4.52, 21.52], [-4.17, 8.08, 22.33], [-0.18, 4.54, 22.56], [-6.63, 2.2, 22.92], [-1.69, 6.78, 22.76], [-2.77, 2.13, 23.18], [-6.12, 6.72, 23.24], [-4.71, 0.66, 23.45], [-2.99, 7.54, 23.32], [-6.98, 3.68, 23.58], [-0.9, 0.79, 24.4], [-2.34, 4.38, 23.8], [-6.67, 8.92, 24.08], [-5.64, 4.3, 24.23], [-2.68, 8.86, 24.23], [-3.79, 6.42, 24.23], [-0.38, 3.16, 24.71], [-14.37, 5.78, 6.55], [-11.07, 2.33, 6.82], [-12.24, 9.48, 6.98], [-9.34, 4.46, 7.1], [-8.43, 9.47, 7.2], [-12.3, 4.43, 7.39], [-14.09, 8.07, 7.47], [-8.02, 5.23, 7.59], [-11.9, 1.22, 7.68], [-10.27, 8.19, 7.88], [-8.81, 2.09, 7.87], [-12.12, 6.65, 8.17], [-13.17, 2.0, 8.28], [-8.43, 6.59, 8.44], [-14.65, 4.16, 8.5], [-10.74, 0.77, 8.8], [-11.78, 4.27, 9.67], [-7.82, 0.87, 9.97], [-14.01, 8.15, 9.97], [-9.39, 2.99, 10.14], [-10.3, 7.98, 10.23], [-13.9, 2.95, 10.48], [-12.2, 6.58, 10.61], [-10.67, 3.73, 10.76], [-14.44, 9.49, 10.83], [-8.43, 6.62, 10.97], [-10.1, 0.58, 11.1], [-14.04, 5.25, 11.38], [-13.16, 0.55, 11.47], [-10.26, 5.08, 11.59], [-11.53, 2.67, 11.66], [-8.03, 8.92, 11.92], [-14.47, 2.81, 12.86], [-10.97, 9.06, 13.12], [-12.25, 6.65, 13.19], [-9.36, 1.49, 13.32], [-8.45, 6.49, 13.41], [-12.41, 1.5, 13.69], [-14.07, 5.1, 13.81], [-8.09, 2.26, 13.94], [-11.84, 8.0, 14.03], [-10.32, 5.16, 14.16], [-8.66, 8.77, 14.27], [-12.2, 3.77, 14.56], [-13.11, 8.77, 14.64], [-8.5, 3.61, 14.78], [-14.72, 1.21, 14.85], [-10.72, 7.45, 15.11], [-11.78, 1.35, 16.05], [-7.78, 7.59, 16.3], [-14.01, 5.19, 16.37], [-9.4, 0.03, 16.51], [-10.3, 5.03, 16.59], [-13.85, 0.03, 16.88], [-12.19, 3.64, 16.99], [-10.67, 0.79, 17.13], [-14.42, 6.54, 17.21], [-8.44, 3.7, 17.35], [-10.1, 7.3, 17.46], [-14.05, 2.31, 17.75], [-13.15, 7.31, 17.83], [-10.26, 2.14, 17.96], [-11.53, 9.42, 18.03], [-8.03, 5.98, 18.29], [-14.47, 9.56, 19.23], [-10.96, 6.1, 19.48], [-12.24, 3.7, 19.57], [-9.37, 8.26, 19.72], [-8.47, 3.56, 19.8], [-12.39, 8.26, 20.02], [-14.1, 2.13, 20.18], [-8.08, 9.01, 20.34], [-11.84, 5.06, 20.38], [-10.3, 2.21, 20.58], [-8.66, 5.84, 20.68], [-12.2, 0.86, 20.95], [-13.12, 5.84, 20.96], [-8.48, 0.67, 21.2], [-14.69, 7.94, 21.12], [-10.76, 4.52, 21.51], [-11.68, 8.14, 22.28], [-7.54, 4.74, 22.48], [-14.12, 2.05, 22.74], [-9.5, 6.59, 23.17], [-10.4, 2.11, 23.09], [-13.96, 6.79, 23.06], [-12.24, 0.64, 23.34], [-10.76, 7.56, 23.51], [-14.35, 3.47, 23.47], [-8.47, 0.93, 24.02], [-10.54, 4.41, 23.89], [-14.12, 8.91, 24.05], [-12.98, 4.11, 24.03], [-10.26, 8.88, 24.33], [-11.87, 6.64, 24.29], [-8.24, 3.4, 24.61], [-1.05, 1.97, 49.49], [-1.05, 5.92, 49.04], [-3.55, 3.82, 48.26], [-1.04, 8.73, 47.79], [-3.54, 0.68, 47.12], [-3.54, 6.65, 46.15], [-1.04, 3.26, 45.78], [-1.05, 9.07, 44.62], [-3.55, 1.16, 43.9], [-1.05, 6.0, 43.85], [-3.55, 4.23, 43.07], [-3.55, 8.13, 41.99], [-1.05, 1.83, 41.68], [-1.05, 5.73, 40.6], [-3.55, 3.95, 39.83], [-1.05, 8.79, 39.77], [-3.55, 0.88, 39.0], [-3.55, 6.67, 37.92], [-1.05, 3.28, 37.61], [-1.05, 9.07, 36.53], [-3.55, 1.16, 35.75], [-1.05, 6.0, 35.7], [-3.55, 4.23, 34.92], [-3.55, 8.13, 33.84], [-1.05, 1.83, 33.53], [-1.05, 5.73, 32.45], [-3.55, 3.95, 31.68], [-1.05, 8.79, 31.62], [-3.52, 0.88, 30.8], [-3.6, 6.65, 29.84], [-1.34, 3.35, 29.0], [-1.01, 9.13, 28.42], [-3.43, 1.18, 27.4], [-1.0, 6.06, 27.23], [-4.6, 3.97, 26.37], [-3.52, 7.69, 26.31], [-6.05, 1.97, 49.49], [-6.05, 5.92, 49.04], [-8.55, 3.82, 48.26], [-6.04, 8.73, 47.79], [-8.55, 0.68, 47.12], [-8.54, 6.65, 46.15], [-6.05, 3.26, 45.78], [-6.05, 9.07, 44.62], [-8.55, 1.16, 43.9], [-6.05, 6.0, 43.85], [-8.55, 4.23, 43.07], [-8.55, 8.13, 41.99], [-6.05, 1.83, 41.68], [-6.05, 5.73, 40.6], [-8.55, 3.95, 39.83], [-6.05, 8.79, 39.77], [-8.55, 0.88, 39.0], [-8.55, 6.67, 37.92], [-6.05, 3.28, 37.61], [-6.05, 9.07, 36.53], [-8.55, 1.16, 35.75], [-6.05, 6.0, 35.7], [-8.55, 4.23, 34.92], [-8.55, 8.13, 33.84], [-6.05, 1.83, 33.53], [-6.05, 5.73, 32.45], [-8.55, 3.95, 31.68], [-6.05, 8.79, 31.62], [-8.56, 0.9, 30.81], [-8.58, 6.74, 29.84], [-6.03, 3.38, 29.66], [-6.02, 9.32, 28.3], [-8.56, 1.01, 27.52], [-6.16, 6.16, 27.76], [-8.44, 3.99, 26.97], [-8.55, 7.72, 26.02], [-11.05, 1.97, 49.49], [-11.05, 5.92, 49.04], [-13.55, 3.82, 48.26], [-11.05, 8.73, 47.79], [-13.55, 0.68, 47.12], [-13.55, 6.65, 46.15], [-11.05, 3.26, 45.78], [-11.05, 9.07, 44.62], [-13.55, 1.16, 43.9], [-11.05, 6.0, 43.85], [-13.55, 4.23, 43.07], [-13.55, 8.13, 41.99], [-11.05, 1.83, 41.68], [-11.05, 5.73, 40.6], [-13.55, 3.95, 39.83], [-11.05, 8.79, 39.77], [-13.55, 0.88, 39.0], [-13.55, 6.67, 37.92], [-11.05, 3.28, 37.61], [-11.05, 9.07, 36.53], [-13.55, 1.16, 35.75], [-11.05, 6.0, 35.7], [-13.55, 4.23, 34.92], [-13.55, 8.13, 33.84], [-11.05, 1.83, 33.53], [-11.05, 5.73, 32.45], [-13.55, 3.95, 31.68], [-11.05, 8.79, 31.62], [-13.6, 0.92, 30.77], [-13.52, 6.53, 29.73], [-11.13, 3.3, 29.38], [-11.02, 9.19, 28.4], [-13.57, 1.02, 27.48], [-10.94, 5.91, 27.57], [-13.67, 3.94, 26.48], [-13.28, 7.81, 26.16]], "largest_force_eV_per_A": 0.036}, "run_times": ["structure search with the learned potential PET-MAD and D3 (300 atoms): 803 s on 16 vCPUs (AMD EPYC).", "r²SCAN+rVV10 potentials and edges of a bulk crystal in our DFT code, 2 runs (12 to 32 atoms): 7 to 19 s each on 16 vCPUs (AMD EPYC, Intel Xeon).", "HSE06 band edges of a bulk crystal in our DFT code (32 atoms): 12 s on 60 vCPUs (AMD EPYC).", "HSE06 band edges of a bulk crystal in our DFT code (12 atoms): 15 s on 16 vCPUs (Intel Xeon).", "r²SCAN+rVV10 relaxation of a slab in our DFT code, 3 runs (108 to 300 atoms): 190 to 3,482 s each on 16 vCPUs (Intel Xeon).", "r²SCAN+rVV10 single point of a slab in our DFT code, 3 runs (108 to 300 atoms): 121 to 533 s each on 16 vCPUs (Intel Xeon)."]}